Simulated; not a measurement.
{"series": "Zn clusters on bare AlN(10-10)", "what_changes": "the number of atoms", "about": "These values are gathered from the members' own records, and the series may have further members that aren't given here. A pair of members is compared in the methods that have both. The methods disagree on it if two put it in opposite orders, each by more than any stated margin, and it's otherwise too close to tell if one is within that margin. Signs are counted likewise. A percentage is null where the mean size is within the margin. Agreement between methods doesn't show that they're right.", "quantities": [{"quantity": "heaped less flat, for the whole cluster (positive if flat is lower), in eV", "methods_and_checks": ["Slab DFT in our DFT code, on the lowest flat and heaped clusters that a search with learned potentials and DFT found. Each semilocal method relaxed those, and any hybrid's or VASP's values are single points. A positive binding is a gain. One that breaks or much stretches a bond of the slab counts as reacted, and is used only where no other was found, or where most clusters react. A cluster is heaped if an atom sits on top of others, or stands over 1.2 Å above one and clearly further from the slab, so an upright one counts. Any other is called flat, and can be tilted, puckered or even three-dimensional. Either may be a saddle. This method missed our own marks against measurements. In r²SCAN+rVV10, dimers' binding on metals had a median error of 47% (0.09 eV; always guessing the measured median gives 34%), too strong in 6 of 14, with the right sign in 10 of 11 changes over 0.1 eV. Lone atoms' binding, nearly all on metals, had a median error of 26% (0.53 eV; always guessing the measured median gives 15%), too strong in 21 of 26, with the right sign in 48 of 62 changes over 0.1 eV. Whether the flat cluster of six is the lower gave the observed wetting in 50 of 59 pairs, and wrongly said 'wets' in 9 and 'does not wet' in 0, while guessing that metals alone are wetted gets 50. No nitride, silica or passivated face was among these. The search can miss a form's lowest cluster, and the slab, its mesh or a sheet's cell can be too small. A search of twice the effort from another seed, on 25 random pairs whose surface mostly stays intact, ended over 0.1 eV lower for 8 of 129 structures and as much higher for 1 (by at most 1.2 eV, or 11% of that one's binding against free atoms). It found 6 forms that the first hadn't, and missed 3. With a denser mesh (and a metal one layer thicker) or a wider sheet, the binding per atom of 12 clusters of four against free atoms moved by at most 0.09 eV (2%). Heaped less flat moved by at most 0.11 eV (10% of its mean size), but for one case whose new search missed the lowest heap, by 2.0 eV."], "members": [{"member": "2 atoms", "r²SCAN+rVV10": 0.52, "PBEsol": 0.51, "HSE06+D3(BJ)": 0.47}, {"member": "3 atoms", "note": "Its flat form's atoms differ in height by 1.1 Å, so that form isn't a level layer.", "r²SCAN+rVV10": 0.37, "PBEsol": 0.29, "rev-vdW-DF2": 0.3}, {"member": "4 atoms", "r²SCAN+rVV10": 0.45, "PBEsol": 0.32, "HSE06+D3(BJ)": 0.38}, {"member": "5 atoms", "r²SCAN+rVV10": 0.71, "PBEsol": 0.55, "rev-vdW-DF2": 0.35}, {"member": "6 atoms", "note": "Its own record lists doubts.", "r²SCAN+rVV10": -0.02, "PBEsol": 0.06, "rev-vdW-DF2": 0.03, "HSE06+D3(BJ)": 0.08}], "agreement": {"margin": 0.05, "all methods": {"on_each_member's_sign": {"agree": 4, "disagree": 0, "too_close_to_tell": 1}, "on_each_pair's_order": {"agree": 7, "disagree": 0, "too_close_to_tell": 3}}, "PBEsol against r²SCAN+rVV10": {"on_each_member's_sign": {"agree": 4, "disagree": 0, "too_close_to_tell": 1}, "on_each_pair's_order": {"agree": 8, "disagree": 0, "too_close_to_tell": 2}, "mean_difference": -0.06, "mean_absolute_difference_as_percent_of_the_mean_size": 22.2, "mean_absolute_difference_in_changes_between_members_as_percent_of_their_mean_size": 37.3}, "HSE06+D3(BJ) against r²SCAN+rVV10": {"on_each_member's_sign": {"agree": 2, "disagree": 0, "too_close_to_tell": 1}, "on_each_pair's_order": {"agree": 3, "disagree": 0}, "mean_difference": -0.00667, "mean_absolute_difference_as_percent_of_the_mean_size": 22.2, "mean_absolute_difference_in_changes_between_members_as_percent_of_their_mean_size": 31.5}, "rev-vdW-DF2 against r²SCAN+rVV10": {"on_each_member's_sign": {"agree": 2, "disagree": 0, "too_close_to_tell": 1}, "on_each_pair's_order": {"agree": 2, "disagree": 0, "too_close_to_tell": 1}, "mean_difference": -0.127, "mean_absolute_difference_as_percent_of_the_mean_size": 43.6, "mean_absolute_difference_in_changes_between_members_as_percent_of_their_mean_size": 56.2}}}, {"quantity": "binding of the last atom, against a lone adatom, in eV", "methods_and_checks": ["Slab DFT in our DFT code, on the lowest flat and heaped clusters that a search with learned potentials and DFT found. Each semilocal method relaxed those, and any hybrid's or VASP's values are single points. A positive binding is a gain. One that breaks or much stretches a bond of the slab counts as reacted, and is used only where no other was found, or where most clusters react. A cluster is heaped if an atom sits on top of others, or stands over 1.2 Å above one and clearly further from the slab, so an upright one counts. Any other is called flat, and can be tilted, puckered or even three-dimensional. Either may be a saddle. This method missed our own marks against measurements. In r²SCAN+rVV10, dimers' binding on metals had a median error of 47% (0.09 eV; always guessing the measured median gives 34%), too strong in 6 of 14, with the right sign in 10 of 11 changes over 0.1 eV. Lone atoms' binding, nearly all on metals, had a median error of 26% (0.53 eV; always guessing the measured median gives 15%), too strong in 21 of 26, with the right sign in 48 of 62 changes over 0.1 eV. Whether the flat cluster of six is the lower gave the observed wetting in 50 of 59 pairs, and wrongly said 'wets' in 9 and 'does not wet' in 0, while guessing that metals alone are wetted gets 50. No nitride, silica or passivated face was among these. The search can miss a form's lowest cluster, and the slab, its mesh or a sheet's cell can be too small. A search of twice the effort from another seed, on 25 random pairs whose surface mostly stays intact, ended over 0.1 eV lower for 8 of 129 structures and as much higher for 1 (by at most 1.2 eV, or 11% of that one's binding against free atoms). It found 6 forms that the first hadn't, and missed 3. With a denser mesh (and a metal one layer thicker) or a wider sheet, the binding per atom of 12 clusters of four against free atoms moved by at most 0.09 eV (2%). Heaped less flat moved by at most 0.11 eV (10% of its mean size), but for one case whose new search missed the lowest heap, by 2.0 eV."], "members": [{"member": "2 atoms", "r²SCAN+rVV10": -0.05, "PBEsol": 0.01, "rev-vdW-DF2": -0.05, "HSE06+D3(BJ)": -0.07}, {"member": "3 atoms", "note": "Its flat form's atoms differ in height by 1.1 Å, so that form isn't a level layer.", "r²SCAN+rVV10": 0.19, "PBEsol": 0.16, "rev-vdW-DF2": 0.12}, {"member": "4 atoms", "r²SCAN+rVV10": 0.22, "PBEsol": 0.27}, {"member": "5 atoms", "r²SCAN+rVV10": 0.89, "PBEsol": 0.83}, {"member": "6 atoms", "note": "Its own record lists doubts.", "r²SCAN+rVV10": 0.0, "PBEsol": 0.1, "rev-vdW-DF2": 0.09}], "agreement": {"margin": 0.05, "all methods": {"on_each_member's_sign": {"agree": 3, "disagree": 0, "too_close_to_tell": 2}, "on_each_pair's_order": {"agree": 7, "disagree": 0, "too_close_to_tell": 3}}, "PBEsol against r²SCAN+rVV10": {"on_each_member's_sign": {"agree": 3, "disagree": 0, "too_close_to_tell": 2}, "on_each_pair's_order": {"agree": 8, "disagree": 0, "too_close_to_tell": 2}, "mean_difference": 0.024, "mean_absolute_difference_as_percent_of_the_mean_size": 22.2, "mean_absolute_difference_in_changes_between_members_as_percent_of_their_mean_size": 19.5}, "rev-vdW-DF2 against r²SCAN+rVV10": {"on_each_member's_sign": {"agree": 1, "disagree": 0, "too_close_to_tell": 2}, "on_each_pair's_order": {"agree": 1, "disagree": 0, "too_close_to_tell": 2}, "mean_difference": 0.00667, "mean_absolute_difference_as_percent_of_the_mean_size": 66.7, "mean_absolute_difference_in_changes_between_members_as_percent_of_their_mean_size": 66.7}}}, {"quantity": "energy per atom over the bulk metal, in eV", "methods_and_checks": ["Slab DFT in our DFT code, on the lowest flat and heaped clusters that a search with learned potentials and DFT found. Each semilocal method relaxed those, and any hybrid's or VASP's values are single points. A positive binding is a gain. One that breaks or much stretches a bond of the slab counts as reacted, and is used only where no other was found, or where most clusters react. A cluster is heaped if an atom sits on top of others, or stands over 1.2 Å above one and clearly further from the slab, so an upright one counts. Any other is called flat, and can be tilted, puckered or even three-dimensional. Either may be a saddle. This method missed our own marks against measurements. In r²SCAN+rVV10, dimers' binding on metals had a median error of 47% (0.09 eV; always guessing the measured median gives 34%), too strong in 6 of 14, with the right sign in 10 of 11 changes over 0.1 eV. Lone atoms' binding, nearly all on metals, had a median error of 26% (0.53 eV; always guessing the measured median gives 15%), too strong in 21 of 26, with the right sign in 48 of 62 changes over 0.1 eV. Whether the flat cluster of six is the lower gave the observed wetting in 50 of 59 pairs, and wrongly said 'wets' in 9 and 'does not wet' in 0, while guessing that metals alone are wetted gets 50. No nitride, silica or passivated face was among these. The search can miss a form's lowest cluster, and the slab, its mesh or a sheet's cell can be too small. A search of twice the effort from another seed, on 25 random pairs whose surface mostly stays intact, ended over 0.1 eV lower for 8 of 129 structures and as much higher for 1 (by at most 1.2 eV, or 11% of that one's binding against free atoms). It found 6 forms that the first hadn't, and missed 3. With a denser mesh (and a metal one layer thicker) or a wider sheet, the binding per atom of 12 clusters of four against free atoms moved by at most 0.09 eV (2%). Heaped less flat moved by at most 0.11 eV (10% of its mean size), but for one case whose new search missed the lowest heap, by 2.0 eV."], "members": [{"member": "2 atoms", "r²SCAN+rVV10": 0.63, "PBEsol": 0.61, "rev-vdW-DF2": 0.38}, {"member": "3 atoms", "note": "Its flat form's atoms differ in height by 1.1 Å, so that form isn't a level layer.", "r²SCAN+rVV10": 0.56, "PBEsol": 0.56, "rev-vdW-DF2": 0.33}, {"member": "4 atoms", "r²SCAN+rVV10": 0.52, "PBEsol": 0.51}, {"member": "5 atoms", "r²SCAN+rVV10": 0.36, "PBEsol": 0.36, "rev-vdW-DF2": 0.23}, {"member": "6 atoms", "note": "Its own record lists doubts.", "r²SCAN+rVV10": 0.4, "PBEsol": 0.39, "rev-vdW-DF2": 0.23}], "agreement": {"margin": 0.04, "all methods": {"on_each_member's_sign": {"agree": 5, "disagree": 0}, "on_each_pair's_order": {"agree": 8, "disagree": 0, "too_close_to_tell": 2}}, "PBEsol against r²SCAN+rVV10": {"on_each_member's_sign": {"agree": 5, "disagree": 0}, "on_each_pair's_order": {"agree": 8, "disagree": 0, "too_close_to_tell": 2}, "mean_difference": -0.008, "mean_absolute_difference_as_percent_of_the_mean_size": 1.6, "mean_absolute_difference_in_changes_between_members_as_percent_of_their_mean_size": 7.1}, "rev-vdW-DF2 against r²SCAN+rVV10": {"on_each_member's_sign": {"agree": 4, "disagree": 0}, "on_each_pair's_order": {"agree": 5, "disagree": 0, "too_close_to_tell": 1}, "mean_difference": -0.195, "mean_absolute_difference_as_percent_of_the_mean_size": 40.0, "mean_absolute_difference_in_changes_between_members_as_percent_of_their_mean_size": 43.3}}}]}